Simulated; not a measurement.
{"material": "C2/m NbSb₂(10-1) on P6₃/mmc Zr₂N₂S(0001)", "family": "metals on semiconductors and insulators", "design": {"substrate": "Zr2N2S", "film": "NbSb2", "fit": 1}, "method": "One abrupt interface between two stoichiometric slabs in vacuum, at 0 K, with the film strained to the substrate. Indices are on the axes of each space group's standard setting. Each crystal was relaxed beforehand in r²SCAN+rVV10 in VASP. The learned potential PET-MAD ranked its faces and endings, and with D3 chose the arrangement, and but for magnetic metals and some other magnets set the film's thinning and inner displacements and each slab's far face, which DFT holds as they are. r²SCAN+rVV10 in our DFT code (PAW, 480 eV, dipole correction) relaxed up to 6 Å on each side of the interface, and the same atoms of each slab alone, for up to three pairs of endings. The values are those of the pair with the highest work of separation less the cost of its two cuts, which is the potential's less what the bare slabs gain in DFT. Band edges are those of the unstrained bulk crystals in HSE06, plus any spin–orbit shift from r²SCAN in VASP, lined up by the atoms' potentials in each slab's middle, and followed to the interface along any field there.", "check_against_measurements": {"summary": "The barriers were compared with published measurements on 249 pairs, whatever face was measured and with a pair's two barriers related by its measured gap, and were 0.45 eV off for electrons and 0.53 for holes (root mean square), with the largest misses on wide gaps. Their differences between two substrates under one metal beat predicting none, though for electrons only narrowly without the gaps of over 5 eV, but those between two metals on one substrate didn't: they were 0.44 eV off against 0.38, though 70% of those measured at 0.2 eV or more had the right sign. The works were compared with those of 62 pairs, mostly from liquid drops on ceramics or glass and then raised by 28% (the median by which the solid metals' calculated surface energies exceed their liquids' measured surface tensions), and were 0.76 J/m² too high on average, most of all on nitrides, SiC and diamond, and their differences were worse than predicting none (1.04 against 0.54 J/m²). The dipole is unchecked. Where two metals' barriers were calculated to differ by 0.65 eV or more, the measured difference was typically a third of that, so a ranking of metals is the calculation's, and may not hold in real contacts. The 25 electron barriers that were calculated at 0.6 eV or less, with 1.5 eV or more for holes, were 0.5 eV too low on average. About a fifth of the library was added after this comparison: most of its magnets, ordered alloys and semimetals, every crystal of over 24 atoms, and those with Pr, Nd or a noble gas. Eleven electron barriers with those metals, seven of them Cr's, were then 0.77 eV off, or 0.43 without Cr on BN, which was 2.2 eV too low. Three more were stopped unfinished.", "properties": {"electron barrier": {"bar": "missed, with an error in a change of substrate of 0.63 eV, against a bar of 0.40 and 1.31 for predicting no change", "least_change_taken_as_resolved": "0.65 eV"}, "hole barrier": {"bar": "missed, with an error in a change of substrate of 0.80 eV, against a bar of 0.40 and 1.71 for predicting no change", "least_change_taken_as_resolved": "0.8 eV"}}, "failed": {"a barrier's change between two metals on one substrate": "an error of 0.44 eV, against a bar of 0.40 and 0.38 for predicting no change", "work of separation": "an error in a change of 1.04 J/m², against a bar of 0.45 and 0.54 for predicting no change"}}, "known_limit": "Against measurements of liquid metals on crystals with a gap, this method's works of separation did worse than predicting no change. They are those of ideal, clean faces, and can be many times the measured ones, above all on diamond, SiC and nitrides.", "warnings": ["Nothing tests how far the two crystals would react in time, or whether this interface could be grown. Other faces, endings or oxygen contents can give very different values."], "caution": "Some of these results are doubtful; see the notes after them.", "substrate": {"formula": "Zr2N2S", "space_group": "P6_3/mmc", "lattice_lengths_A": [3.612, 3.612, 12.842], "face": "(0001)", "cells_in_the_ending": 1, "outer_planes_before_relaxing": "N, Zr at 0.4 Å, S at 2.3 Å", "on_the_relaxed_bare_face": "each element's outermost atom lies at a depth of 0.0 Å for N, 0.5 Å for Zr and 2.4 Å for S", "hse06_gap_eV": 1.43, "r2scan_rvv10_gap_without_spin_orbit_coupling_eV": 0.88, "spin_orbit_coupling_included": true, "bare_ionisation_energy_eV": 5.73, "bare_electron_affinity_eV": 4.3}, "film": {"formula": "NbSb2", "space_group": "C2/m", "lattice_lengths_A": [10.262, 3.658, 8.371], "face": "(10-1)", "cells_in_the_ending": 1, "outer_planes_before_relaxing": "Sb, Sb at 0.7 Å, Nb at 1.3 Å, Nb at 1.9 Å", "on_the_relaxed_bare_face": "each element's outermost atom lies at a depth of 0.0 Å for Sb and 1.3 Å for Nb", "note": "The lattice lengths are the unstrained crystal's, and the bare levels the strained film's.", "bare_work_function_eV": 4.84}, "fit": "2 cells of NbSb₂(10-1) on 6 of Zr₂N₂S(0001), with [010] along [11-20], in 67.8 Å² and 156 atoms; the film is strained by −0.7% and −1.3% in the plane and +0.9% along its normal", "values": {"electron_barrier_eV": 0.12, "hole_barrier_eV": 1.31, "work_of_separation_J_per_m2": 0.44, "shortest_distance_across_A": 2.19, "interface_dipole_eV": 0.42}, "standard_errors": {"electron_barrier_eV": 0.2, "hole_barrier_eV": 0.2, "interface_dipole_eV": 0.2}, "definitions": {"electron_barrier_eV": "The substrate's conduction edge less the Fermi level.", "hole_barrier_eV": "The Fermi level less the substrate's valence edge.", "work_of_separation_J_per_m2": "The energy to part the interface into two relaxed slabs, with the film still strained.", "shortest_distance_across_A": "The shortest distance between an atom of the substrate and one of the film.", "interface_dipole_eV": "How far joining raises the film's levels against the substrate's, from where a common vacuum level puts them.", "standard_errors": "Rough allowances for tied endings, a field in a slab, charge in r²SCAN's bands or a semimetal's gap on the k-mesh. They aren't statistical, and leave out the method's own error."}, "search": ["the learned potential PET-MAD, with D3's dispersion, relaxed 32 placings, and has a work of separation of 0.71 J/m² for this one", "Zr₂N₂S ends, before relaxing and in one cell of its face, in N, Zr at 0.4 Å, S at 2.3 Å", "NbSb₂ ends, before relaxing and in one cell of its face, in Sb, Sb at 0.7 Å, Nb at 1.3 Å, Nb at 1.9 Å"], "other_endings": [], "bonding": "shortest distance across 2.19 Å (Sb–N, the film's atom first); contacts within 1.17 times their covalent radii and 0.7 Å of both atoms' shortest: Sb–N 1.5 per nm² at 2.19 Å, Sb–Zr 3.0 per nm² at 3.13–3.19 Å", "structure": {"cell_A": [[3.612, 0.0, 0.0], [0.0, 18.767, 0.0], [0.0, 0.0, 50.4]], "symbols": "N Zr S Zr N N Zr S Zr N N Zr S Zr N N Zr S Zr N N Zr S Zr N N Zr S Zr N N Zr S Zr N N Zr S Zr N N Zr S Zr N N Zr S Zr N N Zr S Zr N N Zr S Zr N N Zr S Zr N N Zr S Zr N N Zr S Zr N N Zr S Zr N N Zr S Zr N N Zr S Zr N N Zr S Zr N N Zr S Zr N N Zr S Zr N N Zr S Zr N N Zr S Zr N N Zr S Zr N Sb Sb Nb Nb Sb Sb Sb Sb Nb Nb Sb Sb Sb Sb Nb Nb Sb Sb Sb Sb Nb Nb Sb Sb Sb Sb Nb Nb Sb Sb Sb Sb Nb Nb Sb Sb", "substrate_atoms": 120, "positions_from_the_learned_potential_A": [[1.81, 1.05, 6.57], [0.0, 2.09, 7.11], [0.0, 0.0, 8.98], [3.61, 2.09, 10.88], [1.81, 1.04, 11.31], [0.0, 2.09, 13.05], [1.81, 1.04, 13.5], [0.0, 0.0, 15.39], [1.81, 1.04, 17.29], [0.0, 2.09, 17.73], [1.81, 1.04, 19.47], [0.0, 2.09, 19.92], [0.0, 0.0, 21.81], [0.0, 2.09, 23.71], [1.81, 1.04, 24.15], [0.0, 2.08, 25.89], [1.81, 1.05, 26.31], [3.61, 18.75, 28.25], [1.8, 1.08, 30.09], [3.61, 2.09, 30.6], [0.0, 4.18, 6.57], [1.81, 5.22, 7.11], [1.81, 3.13, 8.98], [1.8, 5.21, 10.88], [3.61, 4.17, 11.31], [1.81, 5.21, 13.05], [3.61, 4.17, 13.5], [1.81, 3.13, 15.39], [3.61, 4.17, 17.29], [1.81, 5.21, 17.73], [3.61, 4.17, 19.47], [1.81, 5.21, 19.92], [1.81, 3.13, 21.81], [1.81, 5.21, 23.71], [3.61, 4.17, 24.15], [1.81, 5.21, 25.89], [0.0, 4.17, 26.31], [1.8, 3.08, 28.2], [0.0, 4.16, 30.02], [1.81, 5.21, 30.4], [1.81, 7.31, 6.57], [0.0, 8.35, 7.11], [0.0, 6.26, 8.98], [3.61, 8.34, 10.88], [1.81, 7.3, 11.31], [0.0, 8.34, 13.05], [1.81, 7.3, 13.5], [0.0, 6.26, 15.39], [1.81, 7.3, 17.29], [0.0, 8.34, 17.73], [1.81, 7.3, 19.47], [0.0, 8.34, 19.92], [0.0, 6.26, 21.81], [0.0, 8.34, 23.71], [1.81, 7.3, 24.15], [0.0, 8.35, 25.89], [1.81, 7.3, 26.32], [3.61, 6.29, 28.19], [1.8, 7.24, 30.07], [3.61, 8.31, 30.64], [0.0, 10.44, 6.57], [1.81, 11.48, 7.11], [1.81, 9.39, 8.98], [1.8, 11.47, 10.88], [3.61, 10.43, 11.31], [1.81, 11.47, 13.05], [3.61, 10.43, 13.5], [1.81, 9.38, 15.39], [3.61, 10.43, 17.29], [1.81, 11.47, 17.73], [3.61, 10.43, 19.47], [1.81, 11.47, 19.92], [1.81, 9.38, 21.81], [1.81, 11.47, 23.71], [3.61, 10.43, 24.15], [1.81, 11.47, 25.91], [0.0, 10.42, 26.32], [1.8, 9.4, 28.27], [3.61, 10.42, 30.13], [1.8, 11.49, 30.64], [1.81, 13.56, 6.57], [0.0, 14.6, 7.11], [0.0, 12.51, 8.98], [3.61, 14.6, 10.88], [1.81, 13.55, 11.31], [3.61, 14.6, 13.05], [1.81, 13.55, 13.5], [0.0, 12.51, 15.39], [1.81, 13.55, 17.29], [3.61, 14.6, 17.73], [1.81, 13.55, 19.47], [3.61, 14.6, 19.92], [0.0, 12.51, 21.81], [3.61, 14.6, 23.71], [1.81, 13.55, 24.15], [0.0, 14.6, 25.9], [1.81, 13.56, 26.31], [3.61, 12.52, 28.26], [1.8, 13.45, 30.06], [3.61, 14.54, 30.7], [0.0, 16.69, 6.57], [1.81, 17.73, 7.11], [1.81, 15.64, 8.98], [1.8, 17.72, 10.88], [0.0, 16.68, 11.31], [1.81, 17.72, 13.05], [0.0, 16.68, 13.5], [1.81, 15.64, 15.39], [0.0, 16.68, 17.29], [1.81, 17.72, 17.73], [0.0, 16.68, 19.47], [1.81, 17.72, 19.92], [1.81, 15.64, 21.81], [1.81, 17.72, 23.71], [0.0, 16.68, 24.15], [1.81, 17.72, 25.9], [0.0, 16.69, 26.32], [1.8, 15.61, 28.27], [3.61, 16.76, 30.09], [1.8, 17.72, 30.59], [3.6, 12.52, 43.83], [3.6, 8.72, 43.36], [1.79, 10.68, 42.37], [1.79, 13.68, 41.84], [3.6, 6.54, 41.51], [3.6, 11.93, 40.52], [1.8, 9.24, 39.9], [1.8, 14.75, 39.2], [3.6, 7.44, 38.6], [3.6, 10.51, 37.93], [1.8, 12.6, 37.36], [1.8, 8.71, 36.62], [3.6, 6.08, 36.1], [3.61, 11.42, 35.04], [1.79, 13.63, 34.71], [1.79, 7.2, 34.15], [3.61, 9.09, 32.91], [3.6, 14.78, 32.87], [3.6, 3.14, 43.83], [3.6, 18.1, 43.36], [1.79, 1.3, 42.37], [1.79, 4.3, 41.84], [3.6, 15.92, 41.51], [3.6, 2.54, 40.52], [1.8, 18.62, 39.9], [1.8, 5.36, 39.2], [3.6, 16.82, 38.6], [3.6, 1.12, 37.95], [1.8, 3.22, 37.44], [1.79, 18.08, 36.64], [3.6, 15.45, 36.02], [3.6, 2.1, 35.14], [1.79, 4.3, 34.83], [1.79, 16.7, 34.07], [3.6, 18.73, 33.31], [3.6, 5.31, 32.89]], "relaxed_positions_A": [[1.81, 1.05, 6.57], [0.0, 2.09, 7.11], [0.0, 0.0, 8.98], [3.61, 2.09, 10.88], [1.81, 1.04, 11.31], [0.0, 2.09, 13.05], [1.81, 1.04, 13.5], [0.0, 0.0, 15.39], [1.81, 1.04, 17.29], [0.0, 2.09, 17.73], [1.81, 1.04, 19.47], [0.0, 2.09, 19.92], [0.0, 0.0, 21.81], [0.0, 2.09, 23.71], [1.81, 1.04, 24.15], [-0.0, 2.07, 25.88], [1.81, 1.04, 26.33], [3.61, 18.75, 28.23], [1.81, 1.07, 30.12], [3.61, 2.07, 30.61], [0.0, 4.18, 6.57], [1.81, 5.22, 7.11], [1.81, 3.13, 8.98], [1.8, 5.21, 10.88], [3.61, 4.17, 11.31], [1.81, 5.21, 13.05], [3.61, 4.17, 13.5], [1.81, 3.13, 15.39], [3.61, 4.17, 17.29], [1.81, 5.21, 17.73], [3.61, 4.17, 19.47], [1.81, 5.21, 19.92], [1.81, 3.13, 21.81], [1.81, 5.21, 23.71], [3.61, 4.17, 24.15], [1.81, 5.2, 25.88], [-0.0, 4.17, 26.33], [1.81, 3.08, 28.2], [-0.0, 4.17, 30.09], [1.8, 5.19, 30.43], [1.81, 7.31, 6.57], [0.0, 8.35, 7.11], [0.0, 6.26, 8.98], [3.61, 8.34, 10.88], [1.81, 7.3, 11.31], [0.0, 8.34, 13.05], [1.81, 7.3, 13.5], [0.0, 6.26, 15.39], [1.81, 7.3, 17.29], [0.0, 8.34, 17.73], [1.81, 7.3, 19.47], [0.0, 8.34, 19.92], [0.0, 6.26, 21.81], [0.0, 8.34, 23.71], [1.81, 7.3, 24.15], [-0.0, 8.35, 25.88], [1.81, 7.29, 26.33], [3.61, 6.24, 28.14], [1.8, 7.25, 30.01], [3.61, 8.26, 30.5], [0.0, 10.44, 6.57], [1.81, 11.48, 7.11], [1.81, 9.39, 8.98], [1.8, 11.47, 10.88], [3.61, 10.43, 11.31], [1.81, 11.47, 13.05], [3.61, 10.43, 13.5], [1.81, 9.38, 15.39], [3.61, 10.43, 17.29], [1.81, 11.47, 17.73], [3.61, 10.43, 19.47], [1.81, 11.47, 19.92], [1.81, 9.38, 21.81], [1.81, 11.47, 23.71], [3.61, 10.43, 24.15], [1.81, 11.48, 25.91], [-0.0, 10.42, 26.35], [1.81, 9.41, 28.23], [3.61, 10.35, 30.24], [1.8, 11.46, 30.68], [1.81, 13.56, 6.57], [0.0, 14.6, 7.11], [0.0, 12.51, 8.98], [3.61, 14.6, 10.88], [1.81, 13.55, 11.31], [3.61, 14.6, 13.05], [1.81, 13.55, 13.5], [0.0, 12.51, 15.39], [1.81, 13.55, 17.29], [3.61, 14.6, 17.73], [1.81, 13.55, 19.47], [3.61, 14.6, 19.92], [0.0, 12.51, 21.81], [3.61, 14.6, 23.71], [1.81, 13.55, 24.15], [-0.0, 14.59, 25.9], [1.81, 13.56, 26.33], [3.61, 12.51, 28.3], [1.8, 13.42, 30.13], [3.61, 14.56, 30.74], [0.0, 16.69, 6.57], [1.81, 17.73, 7.11], [1.81, 15.64, 8.98], [1.8, 17.72, 10.88], [0.0, 16.68, 11.31], [1.81, 17.72, 13.05], [0.0, 16.68, 13.5], [1.81, 15.64, 15.39], [0.0, 16.68, 17.29], [1.81, 17.72, 17.73], [0.0, 16.68, 19.47], [1.81, 17.72, 19.92], [1.81, 15.64, 21.81], [1.81, 17.72, 23.71], [0.0, 16.68, 24.15], [1.81, 17.71, 25.9], [-0.0, 16.68, 26.33], [1.8, 15.61, 28.27], [3.61, 16.74, 30.08], [1.8, 17.71, 30.57], [3.6, 12.63, 43.96], [3.6, 8.83, 43.49], [1.8, 10.79, 42.5], [1.8, 13.79, 41.97], [3.6, 6.65, 41.64], [3.6, 12.03, 40.65], [1.8, 9.35, 40.03], [1.8, 14.85, 39.33], [3.61, 7.55, 38.73], [3.61, 10.61, 38.05], [1.8, 12.7, 37.48], [1.8, 8.78, 36.77], [3.61, 6.13, 36.19], [3.61, 11.46, 35.17], [1.8, 13.69, 34.8], [1.8, 7.31, 34.28], [3.61, 9.32, 33.19], [3.61, 14.8, 32.92], [3.6, 3.25, 43.96], [3.6, 18.21, 43.49], [1.8, 1.4, 42.5], [1.8, 4.41, 41.97], [3.6, 16.03, 41.64], [3.6, 2.65, 40.65], [1.8, 18.73, 40.03], [1.8, 5.47, 39.33], [3.61, 16.93, 38.73], [3.61, 1.22, 38.05], [1.8, 3.32, 37.53], [1.8, 18.13, 36.76], [3.61, 15.5, 36.11], [3.61, 2.13, 35.26], [1.8, 4.34, 34.88], [1.8, 16.71, 34.17], [3.61, 18.74, 33.45], [3.61, 5.47, 33.0]], "largest_force_eV_per_A": 0.075}, "notes_on_the_results": {"warnings": ["The Fermi level has reached r²SCAN's own conduction band, whose carriers hold it back, so the barriers are less sure. The edges are read just behind the relaxed atoms.", "NbSb₂ has few states at its Fermi level, which its faces, strain or doping can therefore move, and it's calculated without spin–orbit coupling."]}, "run_times": ["structure search with the learned potential PET-MAD and D3 (156 atoms): 242 s on 16 vCPUs (AMD EPYC).", "r²SCAN+rVV10 potentials and edges of a bulk crystal in our DFT code (10 atoms): 8 s on 16 vCPUs (AMD EPYC).", "HSE06 band edges of a bulk crystal in our DFT code (10 atoms): 9 s on 16 vCPUs (AMD EPYC).", "r²SCAN+rVV10 relaxation of a slab in our DFT code, 3 runs (36 to 156 atoms): 129 to 2,145 s each on 16 vCPUs (Intel Xeon).", "r²SCAN+rVV10 single point of a slab in our DFT code, 2 runs (120 to 156 atoms): 295 to 595 s each on 60 vCPUs (Intel Xeon).", "r²SCAN+rVV10 single point of a slab in our DFT code (36 atoms): 124 s on 16 vCPUs (Intel Xeon)."]}